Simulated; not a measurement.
{"formula": "La2MoN4", "space_group": "P2_1/c", "property": "effective masses", "method": {"name": "r²SCAN without spin–orbit coupling or phonons, as the bare bands' conductivity masses, averaged over each edge's carriers at 300 K", "program": "The DFT code and BoltzTraP2 26.3.1", "known_error": "In our tests against HSE06 with spin–orbit coupling, r²SCAN's mean masses were 8% off for the electrons of 12 semiconductors and 13% off for the holes of nine, which were mostly too light."}, "notes": ["A carrier's mass is the harmonic mean over directions.", "The distance to the next band is the least at one k-point, among the states within 0.1 eV of the edge.", "Coordinates of k are in the reciprocal axes of the conventional cell.", "The remaining notes are on the crystal's structure and ground state.", "The gap in r²SCAN is typically 20 to 30% too narrow, by our tests."], "values": {"electron_mass_mₑ": 1.5, "electron_masses_by_direction_mₑ": {"along b": 0.74, "along c": 2.0, "normal to the bc plane": 6.0}, "electron_density_of_states_mass_mₑ": 2.3, "effective_density_of_conduction_states_at_300_K_per_cm3": 8.8e+19, "conduction_bottom_at": "zone-boundary point k = (0.5, 0, 0)", "distance_to_the_next_conduction_band_eV": 0.01, "hole_mass_mₑ": 1.7, "hole_masses_by_direction_mₑ": {"at 27° from the normal to the bc plane": 1.0, "along b": 1.4, "at 6° from [10−1]": 9.6}, "hole_density_of_states_mass_mₑ": 2.1, "effective_density_of_valence_states_at_300_K_per_cm3": 7.8e+19, "valence_top_at": "zone-boundary point k = (0.5, 0, 0)", "distance_to_the_next_valence_band_eV": 0.13}, "structure": {"cell": {"a": 5.995, "b": 7.397, "c": 11.405, "beta": 117.04}, "sites": [["La", "4e", 0.0249, 0.0055, 0.3011], ["La", "4e", 0.2977, 0.6591, 0.5682], ["Mo", "4e", 0.3506, 0.218, 0.585], ["N", "4e", 0.1309, 0.1671, 0.1362], ["N", "4e", 0.266, 0.5196, 0.0572], ["N", "4e", 0.2794, 0.1773, 0.9234], ["N", "4e", 0.3108, 0.7473, 0.7971]], "relaxed_in": "r²SCAN", "starting_structure": "a guess, made by putting other elements into another crystal's structure, and relaxing or resizing it with learned potentials"}, "ground_state": {"method": "r²SCAN", "program": "dft", "energy_above_hull_meV_per_atom": 0, "magnetic_order": "none"}, "run_times": {"this_property": ["r²SCAN single point with band energies, 6 runs (28 atoms, 24 k-points): from 19 s (bands at 40 k-points) to 60 s (bands at 320 k-points) on 16 vCPUs (AMD EPYC), summing to 4.6 min.", "BoltzTraP2, band interpolation and Boltzmann transport (28 atoms, 11 bands, 561 irreducible k-points): 20 s on 4 vCPUs (AMD EPYC).", "Together these used 75 vCPU-minutes."]}}